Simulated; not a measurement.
{"formula": "Sr11Ir4O24", "space_group": "I4_1/a", "property": "magnetic ground state among collinear orders", "method": {"name": "r²SCAN", "program": "dft", "known_error": "On oxides and halides that come out as metals without a U in our tests, it told rightly whether a magnet has a net moment or is an antiferromagnet in 25 of 44, and gave moments to 32 of 38 that have no magnetic order. Its competing phases and elements may have used one too. Put on one zero, their energies agreed within 0.13 meV per atom in nine of ten, but about one magnetic run in fifty ended in another state."}, "notes": ["The moments are spins alone, and a site's is that within a sphere whose radius is about 0.4 of its atom's shortest bond. That holds only a third to three quarters of a 4d or 5d ion's spin.", "A label such as Ir1 counts that element's sites, in the structure's order.", "The values with spin–orbit coupling rest on a further run, with no atom moved and the spins started along c. All the others leave it out.", "The polarisation is averaged over about 0.1 eV.", "Without a U, r²SCAN can turn an insulating oxide or halide with moments into a metal.", "The magnetic orders were compared without spin–orbit coupling, which is strong on Ir, and can change which is lowest.", "r²SCAN can give a metal moments that are too large, or that the real one lacks, and can choose the wrong order."], "caution": "Some of these results are doubtful; see the notes after them.", "structure": {"origin_choice": 2, "cell": {"a": 11.691, "c": 16.074}, "sites": [["Sr", "4a", 0, 0.25, 0.125], ["Sr", "8e", 0, 0.25, 0.3622], ["Sr", "16f", 0.0261, 0.0383, 0.7182], ["Sr", "16f", 0.2058, 0.014, 0.1367], ["Ir", "8c", 0, 0, 0], ["Ir", "8d", 0, 0, 0.5], ["O", "16f", 0.0121, 0.4753, 0.1183], ["O", "16f", 0.0785, 0.4229, 0.5864], ["O", "16f", 0.0957, 0.1269, 0.4772], ["O", "16f", 0.1061, 0.4346, 0.4221], ["O", "16f", 0.1135, 0.1166, 0.998], ["O", "16f", 0.1207, 0.3856, 0.9815]], "relaxed_in": "r²SCAN", "starting_structure": "a guess, made by putting other elements into another crystal's structure, and relaxing or resizing it with learned potentials"}, "values": {"magnetic_order": "ferrimagnetic", "kind_of_order_is_decided_in_this_method": false, "net_moment_μB_per_formula_unit": 4.29, "magnetisation_T": 0.091, "site_moments_μB": {"Ir1": [1.06, -1.06], "Ir2": 0.83, "O1": [0.16, -0.16], "O2": 0.1, "O3": 0.08, "O4": 0.19, "O5": [0.2, -0.2], "O6": [0.13, -0.13]}, "spin_polarisation_at_fermi_level_percent": 59, "with_spin_orbit": {"sizes_of_spin_moments_μB": {"Ir": {"from": 0.76, "to": 0.99}, "O": 0.13}, "net_spin_moment_μB_per_formula_unit": 3.97}, "without_it_on_the_same_k_points": {"sizes_of_spin_moments_μB": {"Ir": {"from": 0.83, "to": 1.06}, "O": {"from": 0.08, "to": 0.2}}, "net_spin_moment_μB_per_formula_unit": 4.29}, "list_of_orders": [{"order": "spins opposed in half of the Ir1–Ir1 pairs at 5.77 Å, half of the Ir1–Ir2 pairs at 5.77 Å and half of the Ir2–Ir2 pairs at 5.77 Å", "energy_meV_per_magnetic_atom": -9.5}, {"order": "the ground state's order (spins opposed in all of the Ir1–Ir1 pairs at 5.77 Å, half of the Ir1–Ir2 pairs at 5.77 Å and none of the Ir2–Ir2 pairs at 5.77 Å)", "energy_meV_per_magnetic_atom": -9.3}, {"order": "spins opposed in half of the Ir1–Ir1 pairs at 5.77 Å, half of the Ir1–Ir2 pairs at 5.77 Å and none of the Ir2–Ir2 pairs at 5.77 Å", "energy_meV_per_magnetic_atom": -9.0}, {"order": "parallel spins", "energy_meV_per_magnetic_atom": 0}]}, "ground_state": {"method": "r²SCAN", "program": "dft", "energy_above_hull_meV_per_atom": 0}, "notes_on_the_results": {"notes": ["By their coarse meshes of k-points, the list's energies can be several meV off.", "The magnetic order is undecided, since the lowest states are too close to rank with confidence. One of them has a net moment of 2.2 μB per formula unit, and the values are for another. Spins are opposed in all of the Ir1–Ir1 pairs at 5.76 Å and in half of the Ir1–Ir2 pairs at 5.76 Å.", "This is the lowest state found from 40 collinear starts. The list's distances and energies, per Ir, are from rougher runs with fewer k-points, on the structure relaxed from parallel spins. With the two compared states relaxed and with the full k-points, this state lies 10.5 meV per Ir below parallel spins. The order that is lowest in the list has no final run to set against this one, so the pattern of the opposed spins is in doubt. The list leaves out further states, from −7.6 up.", "In its magnetic order, a distortion shifts atoms by up to 0.02 Å, which is averaged out in the structure that is given.", "The minority spin has a gap of 0.35 eV, with the Fermi level within 0.05 eV of its lower edge."]}}